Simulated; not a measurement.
{"formula": "Ca3AgIn3Si2", "space_group": "P-62m", "property": "Bader charges", "method": {"name": "r²SCAN, with Bader's analysis of the density", "program": "our DFT code", "known_error": "In our tests on over 100 crystals, our DFT code's and VASP's mean charges of an element differed by 0.01 e in the median, and by about 0.3 e at most, in perchlorates, where our DFT code's match a calculation with all the electrons."}, "notes": ["A Bader charge is not an oxidation state: in a salt it's usually smaller, and in an alloy it also counts how the atoms share the space.", "Our own script averages the atoms' charges, and gives any maximum of the density on a bond between two like atoms of a non-metal or metalloid to those atoms.", "Electrons between the atoms, as in an electride, count as an atom's unless the density has a maximum there."], "structure": {"cell": {"a": 7.323, "c": 4.51}, "sites": [["Ca", "3f", 0.4217, 0, 0], ["Ag", "1a", 0, 0, 0], ["In", "3g", 0.7475, 0, 0.5], ["Si", "2d", "1/3", "2/3", 0.5]], "relaxed_in": "r²SCAN", "starting_structure": "a guess, made by putting other elements into a known structure and scaling its cell"}, "values": {"mean_charges_e": {"Ca": 1.36, "Ag": -0.92, "In": -0.13, "Si": -1.39}, "mean_basin_volumes_Å3": {"Ca": 14.4, "Ag": 25.6, "In": 26.0, "Si": 31.2}}, "ground_state": {"method": "r²SCAN", "program": "our DFT code", "energy_above_hull_meV_per_atom": 50, "magnetic_order": "none"}, "run_times": {"this_property": ["Our DFT code, r²SCAN single point with Bader charges (9 atoms, 539 k-points): 44 s on 4 vCPUs (AMD EPYC)."]}}